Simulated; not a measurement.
{"material": "Fm-3m Au(111) on Fm-3m CaF₂(111)", "family": "metals on semiconductors and insulators", "design": {"substrate": "CaF2", "film": "Au", "fit": 1}, "method": "One abrupt interface between two stoichiometric slabs in vacuum, at 0 K, with the film strained to the substrate. Indices are on the axes of each space group's standard setting. Each crystal was relaxed beforehand in r²SCAN+rVV10 in VASP. The learned potential PET-MAD ranked its faces and endings, and with D3 chose the arrangement, and but for magnetic metals and some other magnets set the film's thinning and inner displacements and each slab's far face, which DFT holds as they are. r²SCAN+rVV10 in our DFT code (PAW, 480 eV, dipole correction) relaxed up to 6 Å on each side of the interface, and the same atoms of each slab alone, for up to three pairs of endings. The values are those of the pair with the highest work of separation less the cost of its two cuts, which is the potential's less what the bare slabs gain in DFT. Band edges are those of the unstrained bulk crystals in HSE06, plus any spin–orbit shift from r²SCAN in VASP, lined up by the atoms' potentials in each slab's middle, and followed to the interface along any field there.", "check_against_measurements": {"summary": "The barriers were compared with published measurements on 249 pairs, whatever face was measured and with a pair's two barriers related by its measured gap, and were 0.45 eV off for electrons and 0.53 for holes (root mean square), with the largest misses on wide gaps. Their differences between two substrates under one metal beat predicting none, though for electrons only narrowly without the gaps of over 5 eV, but those between two metals on one substrate didn't: they were 0.44 eV off against 0.38, though 70% of those measured at 0.2 eV or more had the right sign. The works were compared with those of 62 pairs, mostly from liquid drops on ceramics or glass and then raised by 28% (the median by which the solid metals' calculated surface energies exceed their liquids' measured surface tensions), and were 0.76 J/m² too high on average, most of all on nitrides, SiC and diamond, and their differences were worse than predicting none (1.04 against 0.54 J/m²). The dipole is unchecked. Where two metals' barriers were calculated to differ by 0.65 eV or more, the measured difference was typically a third of that, so a ranking of metals is the calculation's, and may not hold in real contacts. The 25 electron barriers that were calculated at 0.6 eV or less, with 1.5 eV or more for holes, were 0.5 eV too low on average. About a fifth of the library was added after this comparison: most of its magnets, ordered alloys and semimetals, every crystal of over 24 atoms, and those with Pr, Nd or a noble gas. Eleven electron barriers with those metals, seven of them Cr's, were then 0.77 eV off, or 0.43 without Cr on BN, which was 2.2 eV too low. Three more were stopped unfinished.", "properties": {"electron barrier": {"bar": "missed, with an error in a change of substrate of 0.63 eV, against a bar of 0.40 and 1.31 for predicting no change", "least_change_taken_as_resolved": "0.65 eV"}, "hole barrier": {"bar": "missed, with an error in a change of substrate of 0.80 eV, against a bar of 0.40 and 1.71 for predicting no change", "least_change_taken_as_resolved": "0.8 eV"}}, "failed": {"a barrier's change between two metals on one substrate": "an error of 0.44 eV, against a bar of 0.40 and 0.38 for predicting no change", "work of separation": "an error in a change of 1.04 J/m², against a bar of 0.45 and 0.54 for predicting no change"}}, "warnings": ["Nothing tests how far the two crystals would react in time, or whether this interface could be grown. Other faces, endings or oxygen contents can give very different values."], "caution": "Some of these results are doubtful; see the notes after them.", "substrate": {"formula": "CaF2", "space_group": "Fm-3m", "lattice_lengths_A": [5.427, 5.427, 5.427], "face": "(111)", "cells_in_the_ending": 1, "outer_planes_before_relaxing": "F, Ca at 0.8 Å, F at 1.6 Å", "on_the_relaxed_bare_face": "each element's outermost atom lies at a depth of 0.0 Å for F and 0.8 Å for Ca", "hse06_gap_eV": 9.49, "r2scan_rvv10_gap_without_spin_orbit_coupling_eV": 7.94, "spin_orbit_coupling_included": false, "bare_ionisation_energy_eV": 9.65, "bare_electron_affinity_eV": 0.16}, "film": {"formula": "Au", "space_group": "Fm-3m", "lattice_lengths_A": [4.112, 4.112, 4.112], "face": "(111)", "cells_in_the_ending": 1, "outer_planes_before_relaxing": "Au, Au at 2.4 Å", "note": "The lattice lengths are the unstrained crystal's, and the bare levels the strained film's.", "bare_work_function_eV": 5.26}, "fit": "7 cells of Au(111) on 4 of CaF₂(111), with [3-1-2] along [10-1], in 51.0 Å² and 107 atoms; the film is strained by −0.2% and −0.2% in the plane and +0.3% along its normal", "values": {"electron_barrier_eV": 4.57, "hole_barrier_eV": 4.92, "work_of_separation_J_per_m2": 0.43, "shortest_distance_across_A": 2.81, "interface_dipole_eV": 0.53}, "standard_errors": {}, "definitions": {"electron_barrier_eV": "The substrate's conduction edge less the Fermi level.", "hole_barrier_eV": "The Fermi level less the substrate's valence edge.", "work_of_separation_J_per_m2": "The energy to part the interface into two relaxed slabs, with the film still strained.", "shortest_distance_across_A": "The shortest distance between an atom of the substrate and one of the film.", "interface_dipole_eV": "How far joining raises the film's levels against the substrate's, from where a common vacuum level puts them."}, "search": ["the learned potential PET-MAD, with D3's dispersion, relaxed 32 placings, and has a work of separation of 0.48 J/m² for this one", "CaF₂ ends, before relaxing and in one cell of its face, in F, Ca at 0.8 Å, F at 1.6 Å"], "other_endings": [], "bonding": "shortest distance across 2.81 Å (Au–F, the film's atom first); contacts within 1.17 times their covalent radii and 0.7 Å of both atoms' shortest: Au–Ca 5.9 per nm² at 3.57–3.58 Å", "structure": {"cell_A": [[7.675, 0.0, 0.0], [-3.837, 6.647, 0.0], [0.0, 0.0, 43.2]], "symbols": "F Ca F F Ca F F Ca F F Ca F F Ca F F Ca F F Ca F F Ca F F Ca F F Ca F F Ca F F Ca F F Ca F F Ca F F Ca F F Ca F F Ca F F Ca F F Ca F F Ca F F Ca F F Ca F F Ca F F Ca F Au Au Au Au Au Au Au Au Au Au Au Au Au Au Au Au Au Au Au Au Au Au Au Au Au Au Au Au Au Au Au Au Au Au Au", "substrate_atoms": 72, "positions_from_the_learned_potential_A": [[0.0, 0.0, 6.83], [1.92, 1.11, 7.64], [0.0, 2.22, 8.43], [1.92, 1.11, 9.97], [-0.0, 2.21, 10.76], [3.84, 6.64, 11.55], [0.0, 2.22, 13.12], [0.0, 0.0, 13.9], [1.92, 1.11, 14.68], [0.0, 0.0, 16.25], [1.92, 1.11, 17.03], [0.0, 2.22, 17.82], [1.92, 1.11, 19.4], [-0.0, 2.22, 20.16], [7.67, 0.0, 20.98], [0.0, 2.22, 22.53], [0.0, 0.0, 23.29], [1.92, 1.11, 24.1], [-1.91, 3.33, 6.83], [0.0, 4.43, 7.64], [-1.91, 5.54, 8.43], [0.0, 4.43, 9.97], [-1.92, 5.54, 10.76], [5.76, 3.32, 11.55], [-1.92, 5.54, 13.12], [-1.92, 3.32, 13.9], [0.0, 4.43, 14.68], [-1.92, 3.32, 16.25], [-0.0, 4.43, 17.03], [-1.92, 5.54, 17.82], [0.0, 4.43, 19.4], [-1.92, 5.54, 20.16], [5.75, 3.33, 20.97], [-1.92, 5.54, 22.52], [5.75, 3.32, 23.27], [-0.02, 4.43, 24.12], [3.84, 0.0, 6.83], [5.76, 1.11, 7.64], [3.84, 2.22, 8.43], [5.76, 1.11, 9.97], [3.83, 2.21, 10.76], [0.0, 6.64, 11.55], [3.84, 2.22, 13.12], [3.84, -0.0, 13.9], [5.76, 1.11, 14.68], [3.84, -0.0, 16.25], [5.76, 1.11, 17.03], [3.84, 2.22, 17.82], [5.76, 1.11, 19.4], [3.84, 2.22, 20.16], [3.84, 0.0, 20.98], [3.84, 2.22, 22.53], [3.83, 0.0, 23.29], [5.76, 1.12, 24.12], [1.92, 3.33, 6.83], [3.84, 4.43, 7.64], [1.92, 5.54, 8.43], [3.84, 4.43, 9.97], [1.92, 5.54, 10.76], [1.92, 3.32, 11.55], [1.92, 5.54, 13.12], [1.92, 3.32, 13.9], [3.84, 4.43, 14.68], [1.92, 3.32, 16.25], [3.84, 4.43, 17.03], [1.92, 5.54, 17.82], [3.84, 4.43, 19.4], [1.92, 5.54, 20.17], [1.92, 3.32, 20.98], [1.92, 5.54, 22.54], [1.92, 3.32, 23.29], [3.84, 4.42, 24.12], [-2.5, 4.93, 36.37], [-3.05, 6.51, 33.93], [3.52, 5.24, 31.55], [-2.5, 4.92, 29.16], [-3.06, 6.49, 26.77], [2.43, 3.98, 36.37], [1.88, 5.56, 33.93], [0.78, 4.29, 31.55], [2.42, 3.97, 29.17], [1.88, 5.54, 26.76], [4.62, 2.08, 36.37], [4.07, 3.66, 33.93], [2.97, 2.39, 31.55], [4.62, 2.08, 29.16], [4.07, 3.64, 26.76], [-0.31, 3.03, 36.37], [-0.86, 4.61, 33.93], [5.71, 3.34, 31.55], [-0.32, 3.01, 29.16], [-0.86, 4.59, 26.75], [1.88, 1.13, 36.37], [1.33, 2.71, 33.93], [0.23, 1.44, 31.55], [1.88, 1.12, 29.18], [1.34, 2.7, 26.77], [0.24, 5.87, 36.37], [3.53, 0.81, 33.93], [-1.41, 6.19, 31.55], [0.23, 5.87, 29.17], [3.53, 0.79, 26.77], [6.82, 0.18, 36.37], [6.27, 1.76, 33.93], [5.16, 0.49, 31.55], [6.81, 0.17, 29.17], [6.27, 1.74, 26.75]], "relaxed_positions_A": [[0.0, 0.0, 6.83], [1.92, 1.11, 7.64], [0.0, 2.22, 8.43], [1.92, 1.11, 9.97], [-0.0, 2.21, 10.76], [3.84, 6.64, 11.55], [0.0, 2.22, 13.12], [0.0, 0.0, 13.9], [1.92, 1.11, 14.68], [0.0, 0.0, 16.25], [1.92, 1.11, 17.03], [0.0, 2.22, 17.82], [1.92, 1.11, 19.38], [0.0, 2.22, 20.16], [7.67, 0.0, 20.95], [-0.0, 2.22, 22.49], [0.0, 0.0, 23.29], [1.92, 1.11, 24.04], [-1.91, 3.33, 6.83], [0.0, 4.43, 7.64], [-1.91, 5.54, 8.43], [0.0, 4.43, 9.97], [-1.92, 5.54, 10.76], [5.76, 3.32, 11.55], [-1.92, 5.54, 13.12], [-1.92, 3.32, 13.9], [0.0, 4.43, 14.68], [-1.92, 3.32, 16.25], [0.0, 4.43, 17.03], [-1.92, 5.54, 17.82], [0.0, 4.43, 19.38], [-1.92, 5.54, 20.16], [5.76, 3.32, 20.95], [-1.92, 5.54, 22.49], [5.76, 3.32, 23.27], [-0.01, 4.43, 24.05], [3.84, 0.0, 6.83], [5.76, 1.11, 7.64], [3.84, 2.22, 8.43], [5.76, 1.11, 9.97], [3.83, 2.21, 10.76], [0.0, 6.64, 11.55], [3.84, 2.22, 13.12], [3.84, 0.0, 13.9], [5.76, 1.11, 14.68], [3.84, 0.0, 16.25], [5.76, 1.11, 17.03], [3.84, 2.22, 17.82], [5.76, 1.11, 19.38], [3.84, 2.22, 20.16], [3.84, -0.0, 20.95], [3.84, 2.22, 22.49], [3.84, 0.0, 23.29], [5.76, 1.12, 24.05], [1.92, 3.33, 6.83], [3.84, 4.43, 7.64], [1.92, 5.54, 8.43], [3.84, 4.43, 9.97], [1.92, 5.54, 10.76], [1.92, 3.32, 11.55], [1.92, 5.54, 13.12], [1.92, 3.32, 13.9], [3.84, 4.43, 14.68], [1.92, 3.32, 16.25], [3.84, 4.43, 17.03], [1.92, 5.54, 17.82], [3.84, 4.43, 19.38], [1.92, 5.54, 20.17], [1.92, 3.32, 20.95], [1.92, 5.54, 22.5], [1.92, 3.32, 23.29], [3.84, 4.42, 24.05], [-2.51, 4.9, 36.32], [-3.06, 6.48, 33.88], [3.51, 5.21, 31.5], [-2.51, 4.92, 29.14], [-3.05, 6.51, 26.77], [2.42, 3.95, 36.32], [1.87, 5.53, 33.88], [0.77, 4.26, 31.5], [2.43, 3.97, 29.15], [1.89, 5.56, 26.75], [4.62, 2.05, 36.32], [4.07, 3.63, 33.88], [2.97, 2.36, 31.5], [4.62, 2.07, 29.14], [4.08, 3.65, 26.74], [-0.32, 3.0, 36.32], [-0.87, 4.58, 33.88], [5.71, 3.31, 31.5], [-0.32, 3.02, 29.14], [-0.86, 4.62, 26.74], [1.87, 1.1, 36.32], [1.33, 2.68, 33.88], [0.22, 1.41, 31.5], [1.88, 1.12, 29.16], [1.34, 2.71, 26.76], [0.23, 5.85, 36.32], [3.52, 0.78, 33.88], [-1.42, 6.16, 31.5], [0.23, 5.86, 29.15], [3.53, 0.8, 26.76], [6.81, 0.15, 36.32], [6.26, 1.73, 33.88], [5.16, 0.47, 31.5], [6.81, 0.17, 29.15], [6.28, 1.76, 26.74]], "largest_force_eV_per_A": 0.011}, "notes_on_the_results": {"known_limit": "Against measurements of liquid metals on crystals with a gap, this method's works of separation did worse than predicting no change. They are those of ideal, clean faces, and can be many times the measured ones, above all on diamond, SiC and nitrides. Our DFT code often warns that a k-mesh, which is shifted off Γ, lacks the crystal's symmetry. For 107 bulk crystals with that warning, the HSE06 gaps were within 0.1 eV of VASP's. Its effect on the slabs is untested. "}, "run_times": ["structure search with the learned potential PET-MAD and D3 (107 atoms): 142 s on 16 vCPUs (AMD EPYC).", "r²SCAN+rVV10 potentials and edges of a bulk crystal in our DFT code (3 atoms): 9 s on 16 vCPUs (Intel Xeon).", "HSE06 band edges of a bulk crystal in our DFT code (3 atoms): 5 s on 16 vCPUs (Intel Xeon).", "r²SCAN+rVV10 relaxation of a slab in our DFT code, 3 runs (35 to 107 atoms): 87 to 640 s each on 16 vCPUs (AMD EPYC).", "r²SCAN+rVV10 single point of a slab in our DFT code, 3 runs (35 to 107 atoms): 56 to 334 s each on 16 vCPUs (AMD EPYC)."]}